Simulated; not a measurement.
{"series": "Reactions of MoH2Cp2 in the gas: insertion at Mo–H", "what_changes": "the other molecule", "about": "These values are gathered from the members' own records, and the series may have further members that aren't given here. A pair of members is compared in the methods that have both. The methods disagree on it if two put it in opposite orders, each by more than any stated margin, and it's otherwise too close to tell if one is within that margin. Signs are counted likewise. A percentage is null where the mean size is within the margin. Agreement between methods doesn't show that they're right.", "quantities": [{"quantity": "the reaction's enthalpy at 298 K, in kJ/mol", "methods_and_checks": ["Single points in def2-TZVPD in PySCF, on ωB97X-D3(BJ) structures (or in a few cases ωB97X-V's) that the learned potential OrbMol-v2 proposed, with harmonic thermal terms. Each is one reaction of free molecules in the gas, which was listed by rule, and the pair may react faster in another way. Against measurements on small molecules, ωB97M-V missed three of our five marks. Its reaction enthalpies are off by 7 kJ/mol on average (8%) in 27 cases with no transition metal, which passed, and by 20 (24%) in 14 with one, which missed. Its 16 rates of abstraction are off threefold on average, which passed. Its 12 other rates are off twentyfold, and their changes between like cases by 106%, which missed. The worst are its only two of transition metals: Ti(NMe2)4 with NH3 is ten million times too slow, for no known reason, and Fe(CO)4 with H2, which changes spin, 20,000 times too fast. Its 20 activation energies are off by 7 kJ/mol (42%), which missed. In that order CCSD(T), which lacks that Ti case, is off by 6%, 16%, elevenfold, eightfold and 21%. Four more cases have no calculated rate. Nearly all the rates are of silanes and germanes, and none is of Mo, W, Ru, Rh or Ir, nor of an exchange between centres, a silylation, an addition to an oxo or a transfer of O."], "members": [{"member": "MoH2Cp2 + SiCl2 → MoH(SiHCl2)Cp2 (Cp is cyclopentadienyl, C5H5)", "note": "Its own record has doubts.", "ωB97M-V": -211.0, "PW6B95-D3(BJ)": -220.2, "PBE0-D3(BJ)": -228.5, "r²SCAN-D4": -218.5}, {"member": "MoH2Cp2 + SiF2 → MoH(SiHF2)Cp2 (Cp is cyclopentadienyl, C5H5)", "note": "Its own record has doubts.", "ωB97M-V": -188.9, "PW6B95-D3(BJ)": -202.6, "PBE0-D3(BJ)": -209.7, "r²SCAN-D4": -207.8}, {"member": "MoH2Cp2 + SiH2 → MoH(SiH3)Cp2 (Cp is cyclopentadienyl, C5H5)", "note": "Its own record has doubts.", "ωB97M-V": -262.7, "PW6B95-D3(BJ)": -276.7, "PBE0-D3(BJ)": -283.4, "r²SCAN-D4": -280.2}], "agreement": {"margin": 4.0, "all methods": {"on_each_member's_sign": {"agree": 3, "disagree": 0}, "on_each_pair's_order": {"agree": 3, "disagree": 0}}, "PW6B95-D3(BJ) against ωB97M-V": {"on_each_member's_sign": {"agree": 3, "disagree": 0}, "on_each_pair's_order": {"agree": 3, "disagree": 0}, "mean_difference": -12.3, "mean_absolute_difference_as_percent_of_the_mean_size": 5.6, "mean_absolute_difference_in_changes_between_members_as_percent_of_their_mean_size": 6.5}, "PBE0-D3(BJ) against ωB97M-V": {"on_each_member's_sign": {"agree": 3, "disagree": 0}, "on_each_pair's_order": {"agree": 3, "disagree": 0}, "mean_difference": -19.7, "mean_absolute_difference_as_percent_of_the_mean_size": 8.9, "mean_absolute_difference_in_changes_between_members_as_percent_of_their_mean_size": 4.5}, "r²SCAN-D4 against ωB97M-V": {"on_each_member's_sign": {"agree": 3, "disagree": 0}, "on_each_pair's_order": {"agree": 3, "disagree": 0}, "mean_difference": -14.6, "mean_absolute_difference_as_percent_of_the_mean_size": 6.6, "mean_absolute_difference_in_changes_between_members_as_percent_of_their_mean_size": 15.4}}}, {"quantity": "the enthalpy of the fastest path's highest saddle over the free reactants at 298 K, in kJ/mol", "methods_and_checks": ["Single points in def2-TZVPD in PySCF, on ωB97X-D3(BJ) structures (or in a few cases ωB97X-V's) that the learned potential OrbMol-v2 proposed, with harmonic thermal terms. Each is one reaction of free molecules in the gas, which was listed by rule, and the pair may react faster in another way. Against measurements on small molecules, ωB97M-V missed three of our five marks. Its reaction enthalpies are off by 7 kJ/mol on average (8%) in 27 cases with no transition metal, which passed, and by 20 (24%) in 14 with one, which missed. Its 16 rates of abstraction are off threefold on average, which passed. Its 12 other rates are off twentyfold, and their changes between like cases by 106%, which missed. The worst are its only two of transition metals: Ti(NMe2)4 with NH3 is ten million times too slow, for no known reason, and Fe(CO)4 with H2, which changes spin, 20,000 times too fast. Its 20 activation energies are off by 7 kJ/mol (42%), which missed. In that order CCSD(T), which lacks that Ti case, is off by 6%, 16%, elevenfold, eightfold and 21%. Four more cases have no calculated rate. Nearly all the rates are of silanes and germanes, and none is of Mo, W, Ru, Rh or Ir, nor of an exchange between centres, a silylation, an addition to an oxo or a transfer of O."], "members": [{"member": "MoH2Cp2 + SiCl2 → MoH(SiHCl2)Cp2 (Cp is cyclopentadienyl, C5H5)", "note": "Its own record has doubts.", "ωB97M-V": 19.5, "PW6B95-D3(BJ)": 5.2, "PBE0-D3(BJ)": -5.1, "r²SCAN-D4": -8.0}, {"member": "MoH2Cp2 + SiF2 → MoH(SiHF2)Cp2 (Cp is cyclopentadienyl, C5H5)", "note": "Its own record has doubts.", "ωB97M-V": 30.8, "PW6B95-D3(BJ)": 13.0, "PBE0-D3(BJ)": 4.6, "r²SCAN-D4": -4.3}, {"member": "MoH2Cp2 + SiH2 → MoH(SiH3)Cp2 (Cp is cyclopentadienyl, C5H5)", "note": "Its own record has doubts.", "ωB97M-V": -65.0, "PW6B95-D3(BJ)": -93.6, "PBE0-D3(BJ)": -100.8, "r²SCAN-D4": -106.5}], "agreement": {"margin": 4.0, "all methods": {"on_each_member's_sign": {"agree": 1, "disagree": 2}, "on_each_pair's_order": {"agree": 2, "disagree": 0, "too_close_to_tell": 1}}, "PW6B95-D3(BJ) against ωB97M-V": {"on_each_member's_sign": {"agree": 3, "disagree": 0}, "on_each_pair's_order": {"agree": 3, "disagree": 0}, "mean_difference": -20.2, "mean_absolute_difference_as_percent_of_the_mean_size": 52.6, "mean_absolute_difference_in_changes_between_members_as_percent_of_their_mean_size": 14.9}, "PBE0-D3(BJ) against ωB97M-V": {"on_each_member's_sign": {"agree": 2, "disagree": 1}, "on_each_pair's_order": {"agree": 3, "disagree": 0}, "mean_difference": -28.9, "mean_absolute_difference_as_percent_of_the_mean_size": 75.1, "mean_absolute_difference_in_changes_between_members_as_percent_of_their_mean_size": 11.7}, "r²SCAN-D4 against ωB97M-V": {"on_each_member's_sign": {"agree": 1, "disagree": 2}, "on_each_pair's_order": {"agree": 2, "disagree": 0, "too_close_to_tell": 1}, "mean_difference": -34.7, "mean_absolute_difference_as_percent_of_the_mean_size": 90.3, "mean_absolute_difference_in_changes_between_members_as_percent_of_their_mean_size": 14.6}}}]}